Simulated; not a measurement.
{"material": "P6₃mc ZnO(10-10) on P6₃mc BeO(0001)A", "family": "junctions of semiconductors and insulators", "design": {"substrate": "BeO", "film": "ZnO", "fit": 1}, "method": "One abrupt interface between two stoichiometric slabs in vacuum, at 0 K, with the film strained to the substrate. Indices are on the axes of each space group's standard setting. Each crystal was relaxed beforehand in r²SCAN+rVV10 in VASP. The learned potential PET-MAD ranked its faces and endings, and with D3 chose the arrangement, and but for magnetic metals and some other magnets set the film's thinning and inner displacements and each slab's far face, which DFT holds as they are. r²SCAN+rVV10 in our DFT code (PAW, 480 eV, dipole correction) relaxed up to 6 Å on each side of the interface, and the same atoms of each slab alone, for up to three pairs of endings. The values are those of the pair with the highest work of separation less the cost of its two cuts, which is the potential's less what the bare slabs gain in DFT. Band edges are those of the unstrained bulk crystals in HSE06, plus any spin–orbit shift from r²SCAN in VASP, lined up by the atoms' potentials in each slab's middle, and followed to the interface along any field there.", "check_against_measurements": {"summary": "The valence offsets were compared with published measurements on 103 pairs, whatever face was measured, and the conduction offsets on 40, many of them derived from measured gaps. They were 0.91 and 0.93 eV off (root mean square). Half of the valence offsets were within 0.38 eV, but 19 missed by over 1 eV, and the worst by 3.9 eV. Sorted afterwards, those with a face that is said to be made neutral by a partly filled plane, or with a warning of a field, did no better than predicting no change, and those with a gap of over 6 eV were about 1.2 eV off. The work and the dipole are unchecked. About a fifth of the library was added after this comparison: most of its magnets, ordered alloys and semimetals, every crystal of over 24 atoms, and those with Pr, Nd or a noble gas.", "properties": {"valence offset": {"bar": "missed, with a mean error in a change of 0.92 eV, against a bar of 0.35 and 1.76 for predicting no change", "least_change_taken_as_resolved": "0.95 eV"}, "conduction offset": {"bar": "missed, with a mean error in a change of 0.70 eV, against a bar of 0.35 and 1.42 for predicting no change", "least_change_taken_as_resolved": "0.95 eV"}}}, "warnings": ["Nothing tests how far the two crystals would react in time, or whether this interface could be grown. Other faces, endings or oxygen contents can give very different values."], "caution": "Some of these results are doubtful; see the notes after them.", "substrate": {"formula": "BeO", "space_group": "P6_3mc", "lattice_lengths_A": [2.689, 2.689, 4.366], "face": "(0001)A", "cells_in_the_ending": 4, "outer_planes_before_relaxing": "Be₃, O₄ at 0.5 Å, Be₄ at 2.2 Å, O₄ at 2.7 Å", "on_the_relaxed_bare_face": "each element's outermost atom lies at a depth of 0.0 Å for Be and 0.2 Å for O", "hse06_gap_eV": 9.59, "r2scan_rvv10_gap_without_spin_orbit_coupling_eV": 8.51, "spin_orbit_coupling_included": false, "bare_ionisation_energy_eV": 7.41, "bare_electron_affinity_eV": -2.19}, "film": {"formula": "ZnO", "space_group": "P6_3mc", "lattice_lengths_A": [3.232, 3.232, 5.202], "face": "(10-10)", "cells_in_the_ending": 1, "outer_planes_before_relaxing": "ZnO, ZnO at 0.9 Å, ZnO at 2.8 Å", "on_the_relaxed_bare_face": "each element's outermost atom lies at a depth of 0.0 Å for O and 0.4 Å for Zn", "note": "The lattice lengths are the unstrained crystal's, and the bare levels the strained film's.", "hse06_gap_eV": 2.52, "r2scan_rvv10_gap_without_spin_orbit_coupling_eV": 1.19, "spin_orbit_coupling_included": true, "bare_ionisation_energy_eV": 7.22, "bare_electron_affinity_eV": 4.69}, "fit": "3 cells of ZnO(10-10) on 8 of BeO(0001)A, with [0001] along [11-20], in 50.1 Å² and 240 atoms; the film is strained by +3.4% and −3.9% in the plane and +0.6% along its normal", "values": {"valence_offset_eV": 0.93, "conduction_offset_eV": -6.14, "work_of_separation_J_per_m2": 1.52, "shortest_distance_across_A": 1.63, "interface_dipole_eV": 0.74, "alignment": "straddling (type I), with the lower conduction edge in ZnO and the higher valence edge in ZnO"}, "standard_errors": {"valence_offset_eV": 0.22, "conduction_offset_eV": 0.22, "interface_dipole_eV": 0.22}, "definitions": {"valence_offset_eV": "The film's valence edge less the substrate's.", "conduction_offset_eV": "The film's conduction edge less the substrate's.", "work_of_separation_J_per_m2": "The energy to part the interface into two relaxed slabs, with the film still strained.", "shortest_distance_across_A": "The shortest distance between an atom of the substrate and one of the film.", "interface_dipole_eV": "How far joining raises the film's levels against the substrate's, from where a common vacuum level puts them.", "standard_errors": "Rough allowances for tied endings, a field in a slab, charge in r²SCAN's bands or a semimetal's gap on the k-mesh. They aren't statistical, and leave out the method's own error."}, "search": ["the learned potential PET-MAD, with D3's dispersion, relaxed 32 placings of 2 pairs of endings, and has a work of separation of 1.61 J/m² for this one", "BeO(0001)A is made neutral by a partly filled outer plane, and ends, before relaxing and in 4 cells of its face, in Be₃, O₄ at 0.5 Å, Be₄ at 2.2 Å, O₄ at 2.7 Å", "ZnO ends, before relaxing and in one cell of its face, in ZnO, ZnO at 0.9 Å, ZnO at 2.8 Å"], "other_endings": ["in the same DFT with BeO ending in O, Be₄ at 1.7 Å, O₄ at 2.2 Å, which ranks 0.53 J/m² behind: valence offset +2.37 eV, conduction offset −4.70 eV, dipole −0.10 eV and work of separation 1.47 J/m², with a bare ionisation energy of 9.69 eV for BeO and O–Be nearest across (its joined cell's furthest atom, of O, moved 1.67 Å; less sure, for a field in a slab, states deep in a bare slab's gap, a rearranged joined cell and a rearranged bare slab)"], "bonding": "shortest distance across 1.63 Å (O–Be, the film's atom first); contacts within 1.17 times their covalent radii and 0.7 Å of both atoms' shortest: O–Be 6.0 per nm² at 1.63–1.69 Å, Zn–O 6.0 per nm² at 2.08–2.20 Å", "structure": {"cell_A": [[5.377, 0.0, 0.0], [0.0, 9.314, 0.0], [0.0, 0.0, 53.76]], "symbols": "Be O O O O Be Be Be Be O O O O Be Be Be Be O O O O Be Be Be Be O O O O Be Be Be Be O O O O Be Be Be Be O O O O Be Be Be Be O O O O Be Be Be Be O O O O Be Be Be Be O O O O Be Be Be Be O O O O Be Be Be Be O O O O Be Be Be Be O O O O Be Be Be Be O O O O Be Be Be Be O O O O Be Be Be Be O O O O Be Be Be Be O O O O Be Be Be Be O O O O Be Be Be Be O O O O Be Be Be Zn O Zn O Zn O Zn O Zn O Zn O Zn O Zn O Zn O Zn O Zn O Zn O Zn O Zn O Zn O Zn O Zn O Zn O Zn O Zn O Zn O Zn O Zn O Zn O Zn O Zn O Zn O Zn O Zn O Zn O Zn O Zn O Zn O Zn O Zn O Zn O Zn O Zn O Zn O Zn O Zn O Zn O Zn O Zn O Zn O Zn O Zn O Zn O", "substrate_atoms": 144, "positions_from_the_learned_potential_A": [[4.03, 2.33, 6.53], [4.03, 0.87, 7.09], [2.77, 3.06, 7.09], [1.34, 0.78, 7.25], [5.3, 3.06, 7.09], [1.34, 3.88, 7.48], [2.6, 1.5, 7.74], [4.03, 3.99, 7.74], [0.09, 1.5, 7.74], [1.34, 3.88, 9.23], [2.69, 1.55, 9.36], [4.03, 3.88, 9.35], [5.38, 1.55, 9.36], [4.03, 0.77, 9.85], [2.68, 3.11, 9.85], [1.34, 0.78, 9.89], [0.01, 3.11, 9.85], [4.03, 0.78, 11.5], [2.69, 3.1, 11.5], [1.34, 0.78, 11.5], [-0.0, 3.1, 11.5], [1.34, 3.88, 12.04], [2.69, 1.55, 12.04], [4.03, 3.88, 12.04], [-0.0, 1.55, 12.04], [1.34, 3.88, 13.69], [2.69, 1.55, 13.69], [4.03, 3.88, 13.69], [-0.0, 1.55, 13.69], [4.03, 0.78, 14.22], [2.69, 3.1, 14.22], [1.34, 0.78, 14.22], [-0.0, 3.1, 14.22], [4.03, 0.78, 15.87], [2.69, 3.1, 15.87], [1.34, 0.78, 15.87], [-0.0, 3.1, 15.87], [1.34, 3.88, 16.4], [2.69, 1.55, 16.4], [4.03, 3.88, 16.4], [-0.0, 1.55, 16.4], [1.34, 3.88, 18.05], [2.69, 1.55, 18.05], [4.03, 3.88, 18.05], [-0.0, 1.55, 18.05], [4.03, 0.78, 18.59], [2.69, 3.1, 18.59], [1.34, 0.78, 18.59], [-0.0, 3.1, 18.59], [4.03, 0.78, 20.24], [2.69, 3.1, 20.24], [1.34, 0.78, 20.24], [-0.0, 3.1, 20.24], [1.34, 3.88, 20.77], [2.69, 1.55, 20.77], [4.03, 3.88, 20.77], [-0.0, 1.55, 20.77], [1.34, 3.89, 22.45], [2.67, 1.59, 22.43], [4.04, 3.87, 22.42], [0.0, 1.53, 22.38], [4.04, 0.74, 22.93], [2.69, 3.18, 23.01], [1.33, 0.8, 22.86], [0.02, 3.06, 23.0], [3.97, 0.79, 24.47], [2.79, 3.13, 24.7], [1.36, 0.77, 24.63], [0.01, 2.94, 24.57], [2.73, 1.58, 24.66], [4.22, 3.85, 25.15], [5.22, 1.4, 25.08], [1.35, 6.99, 6.53], [1.34, 5.53, 7.09], [0.08, 7.72, 7.09], [4.03, 5.44, 7.25], [2.61, 7.72, 7.09], [4.03, 8.54, 7.48], [5.28, 6.16, 7.74], [1.34, 8.65, 7.74], [2.78, 6.16, 7.74], [4.03, 8.54, 9.23], [5.38, 6.21, 9.36], [1.34, 8.54, 9.35], [2.69, 6.21, 9.36], [1.34, 5.43, 9.85], [5.37, 7.77, 9.85], [4.03, 5.43, 9.89], [2.7, 7.77, 9.85], [1.34, 5.43, 11.5], [5.38, 7.76, 11.5], [4.03, 5.43, 11.5], [2.69, 7.76, 11.5], [4.03, 8.54, 12.04], [-0.0, 6.21, 12.04], [1.34, 8.54, 12.04], [2.69, 6.21, 12.04], [4.03, 8.54, 13.69], [-0.0, 6.21, 13.69], [1.34, 8.54, 13.69], [2.69, 6.21, 13.69], [1.34, 5.43, 14.22], [5.38, 7.76, 14.22], [4.03, 5.43, 14.22], [2.69, 7.76, 14.22], [1.34, 5.43, 15.87], [5.38, 7.76, 15.87], [4.03, 5.43, 15.87], [2.69, 7.76, 15.87], [4.03, 8.54, 16.4], [-0.0, 6.21, 16.4], [1.34, 8.54, 16.4], [2.69, 6.21, 16.4], [4.03, 8.54, 18.05], [-0.0, 6.21, 18.05], [1.34, 8.54, 18.05], [2.69, 6.21, 18.05], [1.34, 5.43, 18.59], [5.38, 7.76, 18.59], [4.03, 5.43, 18.59], [2.69, 7.76, 18.59], [1.34, 5.43, 20.24], [5.38, 7.76, 20.24], [4.03, 5.43, 20.24], [2.69, 7.76, 20.24], [4.03, 8.54, 20.77], [-0.0, 6.21, 20.77], [1.34, 8.54, 20.77], [2.69, 6.21, 20.77], [4.03, 8.52, 22.37], [5.37, 6.2, 22.4], [1.37, 8.55, 22.42], [2.68, 6.19, 22.47], [1.28, 5.41, 23.01], [5.35, 7.76, 22.92], [4.06, 5.4, 22.93], [2.75, 7.77, 22.97], [1.28, 5.51, 24.72], [0.04, 7.8, 24.46], [4.04, 5.43, 24.59], [2.63, 7.7, 24.64], [5.24, 6.41, 25.11], [1.35, 8.51, 24.61], [2.67, 6.18, 24.67], [4.07, 7.03, 46.88], [2.28, 7.02, 47.23], [1.58, 8.58, 46.38], [4.99, 8.58, 46.25], [4.26, 8.58, 44.37], [2.31, 8.57, 44.46], [1.61, 7.02, 43.49], [5.01, 7.02, 43.45], [4.29, 7.02, 41.62], [2.3, 7.02, 41.63], [1.6, 8.57, 40.65], [4.99, 8.57, 40.64], [4.29, 8.57, 38.81], [2.3, 8.57, 38.82], [1.6, 7.02, 37.84], [4.99, 7.02, 37.83], [4.29, 7.02, 35.99], [2.3, 7.02, 36.0], [1.6, 8.57, 35.02], [4.99, 8.57, 35.01], [4.29, 8.57, 33.18], [2.3, 8.57, 33.19], [1.6, 7.02, 32.2], [4.99, 7.02, 32.2], [4.29, 7.07, 30.35], [2.31, 7.0, 30.36], [1.58, 5.42, 29.37], [5.0, 5.47, 29.48], [4.36, 8.57, 27.27], [2.41, 8.56, 27.61], [1.6, 6.98, 26.92], [5.08, 6.86, 26.72], [4.07, 0.82, 46.88], [2.28, 0.81, 47.23], [1.58, 2.37, 46.38], [4.99, 2.37, 46.25], [4.26, 2.37, 44.37], [2.31, 2.36, 44.46], [1.61, 0.81, 43.49], [5.01, 0.81, 43.45], [4.29, 0.81, 41.62], [2.3, 0.81, 41.63], [1.6, 2.36, 40.65], [4.99, 2.36, 40.64], [4.29, 2.36, 38.81], [2.3, 2.36, 38.82], [1.6, 0.81, 37.84], [4.99, 0.81, 37.83], [4.29, 0.81, 35.99], [2.3, 0.81, 36.0], [1.6, 2.36, 35.02], [4.99, 2.36, 35.01], [4.29, 2.36, 33.18], [2.3, 2.36, 33.19], [1.6, 0.81, 32.2], [4.99, 0.81, 32.2], [4.29, 0.77, 30.34], [2.3, 0.84, 30.36], [1.58, 8.56, 29.48], [5.0, 8.58, 29.29], [4.2, 2.43, 27.66], [2.25, 2.49, 27.53], [1.57, 0.83, 27.01], [5.09, 0.96, 26.7], [4.07, 3.92, 46.88], [2.28, 3.92, 47.23], [1.58, 5.47, 46.38], [4.99, 5.48, 46.25], [4.26, 5.47, 44.37], [2.31, 5.47, 44.46], [1.61, 3.92, 43.49], [5.01, 3.92, 43.45], [4.29, 3.91, 41.62], [2.3, 3.92, 41.63], [1.6, 5.47, 40.65], [4.99, 5.47, 40.64], [4.29, 5.47, 38.81], [2.3, 5.47, 38.82], [1.6, 3.91, 37.84], [4.99, 3.92, 37.83], [4.29, 3.91, 35.99], [2.3, 3.92, 36.0], [1.6, 5.47, 35.02], [4.99, 5.47, 35.01], [4.29, 5.47, 33.18], [2.3, 5.47, 33.19], [1.6, 3.91, 32.2], [4.99, 3.92, 32.2], [4.27, 3.92, 30.4], [2.31, 3.92, 30.39], [1.57, 2.42, 29.38], [4.98, 2.36, 29.45], [4.2, 5.42, 27.7], [2.27, 5.35, 27.53], [1.38, 3.87, 26.0], [4.81, 3.95, 26.67]], "relaxed_positions_A": [[4.03, 2.33, 6.53], [4.03, 0.87, 7.09], [2.77, 3.06, 7.09], [1.34, 0.78, 7.25], [5.3, 3.06, 7.09], [1.34, 3.88, 7.48], [2.6, 1.5, 7.74], [4.03, 3.99, 7.74], [0.09, 1.5, 7.74], [1.34, 3.88, 9.23], [2.69, 1.55, 9.36], [4.03, 3.88, 9.35], [5.38, 1.55, 9.36], [4.03, 0.77, 9.85], [2.68, 3.11, 9.85], [1.34, 0.78, 9.89], [0.01, 3.11, 9.85], [4.03, 0.78, 11.5], [2.69, 3.1, 11.5], [1.34, 0.78, 11.5], [0.0, 3.1, 11.5], [1.34, 3.88, 12.04], [2.69, 1.55, 12.04], [4.03, 3.88, 12.04], [0.0, 1.55, 12.04], [1.34, 3.88, 13.69], [2.69, 1.55, 13.69], [4.03, 3.88, 13.69], [0.0, 1.55, 13.69], [4.03, 0.78, 14.22], [2.69, 3.1, 14.22], [1.34, 0.78, 14.22], [0.0, 3.1, 14.22], [4.03, 0.78, 15.87], [2.69, 3.1, 15.87], [1.34, 0.78, 15.87], [0.0, 3.1, 15.87], [1.34, 3.88, 16.4], [2.69, 1.55, 16.4], [4.03, 3.88, 16.4], [0.0, 1.55, 16.4], [1.34, 3.88, 18.05], [2.69, 1.55, 18.05], [4.03, 3.88, 18.05], [0.0, 1.55, 18.05], [4.03, 0.78, 18.59], [2.69, 3.1, 18.59], [1.34, 0.78, 18.59], [0.0, 3.1, 18.59], [4.03, 0.78, 20.24], [2.69, 3.1, 20.24], [1.34, 0.78, 20.24], [0.0, 3.1, 20.24], [1.34, 3.88, 20.77], [2.69, 1.55, 20.77], [4.03, 3.88, 20.77], [0.0, 1.55, 20.77], [1.35, 3.89, 22.44], [2.67, 1.59, 22.43], [4.04, 3.88, 22.42], [0.0, 1.54, 22.38], [4.04, 0.74, 22.93], [2.69, 3.18, 23.02], [1.33, 0.8, 22.87], [0.02, 3.07, 23.01], [3.97, 0.8, 24.47], [2.79, 3.12, 24.71], [1.37, 0.77, 24.64], [0.01, 2.95, 24.58], [2.73, 1.58, 24.68], [4.22, 3.85, 25.17], [5.23, 1.41, 25.09], [1.35, 6.99, 6.53], [1.34, 5.53, 7.09], [0.08, 7.72, 7.09], [4.03, 5.44, 7.25], [2.61, 7.72, 7.09], [4.03, 8.54, 7.48], [5.28, 6.16, 7.74], [1.34, 8.65, 7.74], [2.78, 6.16, 7.74], [4.03, 8.54, 9.23], [5.38, 6.21, 9.36], [1.34, 8.54, 9.35], [2.69, 6.21, 9.36], [1.34, 5.43, 9.85], [5.37, 7.77, 9.85], [4.03, 5.43, 9.89], [2.7, 7.77, 9.85], [1.34, 5.43, 11.5], [5.38, 7.76, 11.5], [4.03, 5.43, 11.5], [2.69, 7.76, 11.5], [4.03, 8.54, 12.04], [0.0, 6.21, 12.04], [1.34, 8.54, 12.04], [2.69, 6.21, 12.04], [4.03, 8.54, 13.69], [0.0, 6.21, 13.69], [1.34, 8.54, 13.69], [2.69, 6.21, 13.69], [1.34, 5.43, 14.22], [5.38, 7.76, 14.22], [4.03, 5.43, 14.22], [2.69, 7.76, 14.22], [1.34, 5.43, 15.87], [5.38, 7.76, 15.87], [4.03, 5.43, 15.87], [2.69, 7.76, 15.87], [4.03, 8.54, 16.4], [0.0, 6.21, 16.4], [1.34, 8.54, 16.4], [2.69, 6.21, 16.4], [4.03, 8.54, 18.05], [0.0, 6.21, 18.05], [1.34, 8.54, 18.05], [2.69, 6.21, 18.05], [1.34, 5.43, 18.59], [5.38, 7.76, 18.59], [4.03, 5.43, 18.59], [2.69, 7.76, 18.59], [1.34, 5.43, 20.24], [5.38, 7.76, 20.24], [4.03, 5.43, 20.24], [2.69, 7.76, 20.24], [4.03, 8.54, 20.77], [0.0, 6.21, 20.77], [1.34, 8.54, 20.77], [2.69, 6.21, 20.77], [4.03, 8.53, 22.36], [5.37, 6.19, 22.4], [1.37, 8.56, 22.41], [2.68, 6.19, 22.46], [1.28, 5.41, 23.02], [5.35, 7.76, 22.93], [4.06, 5.41, 22.94], [2.74, 7.77, 22.97], [1.28, 5.51, 24.73], [0.05, 7.79, 24.46], [4.03, 5.44, 24.6], [2.64, 7.7, 24.62], [5.25, 6.41, 25.13], [1.35, 8.5, 24.63], [2.67, 6.19, 24.73], [4.07, 7.03, 46.92], [2.28, 7.03, 47.27], [1.58, 8.58, 46.42], [4.99, 8.58, 46.29], [4.27, 8.58, 44.4], [2.31, 8.58, 44.49], [1.62, 7.02, 43.52], [5.01, 7.03, 43.48], [4.29, 7.02, 41.66], [2.31, 7.02, 41.67], [1.6, 8.57, 40.69], [4.99, 8.58, 40.68], [4.29, 8.57, 38.85], [2.31, 8.57, 38.85], [1.6, 7.02, 37.87], [4.99, 7.02, 37.86], [4.29, 7.02, 36.03], [2.31, 7.02, 36.04], [1.6, 8.57, 35.06], [4.99, 8.58, 35.05], [4.29, 8.57, 33.21], [2.31, 8.57, 33.22], [1.6, 7.02, 32.24], [4.99, 7.02, 32.23], [4.29, 7.07, 30.38], [2.31, 6.99, 30.4], [1.58, 5.41, 29.42], [5.0, 5.47, 29.51], [4.35, 8.58, 27.32], [2.4, 8.57, 27.66], [1.56, 6.98, 27.04], [5.07, 6.86, 26.74], [4.07, 0.82, 46.92], [2.28, 0.82, 47.27], [1.58, 2.37, 46.42], [4.99, 2.37, 46.29], [4.27, 2.37, 44.4], [2.31, 2.37, 44.49], [1.62, 0.81, 43.52], [5.01, 0.82, 43.48], [4.29, 0.81, 41.66], [2.31, 0.81, 41.67], [1.6, 2.36, 40.69], [4.99, 2.37, 40.68], [4.29, 2.36, 38.85], [2.31, 2.37, 38.85], [1.6, 0.81, 37.87], [4.99, 0.81, 37.86], [4.29, 0.81, 36.03], [2.31, 0.81, 36.04], [1.6, 2.36, 35.06], [4.99, 2.37, 35.05], [4.29, 2.36, 33.21], [2.31, 2.37, 33.22], [1.6, 0.81, 32.24], [4.99, 0.81, 32.23], [4.29, 0.78, 30.38], [2.31, 0.84, 30.39], [1.58, 8.57, 29.53], [5.0, 8.58, 29.32], [4.2, 2.44, 27.68], [2.25, 2.49, 27.55], [1.56, 0.83, 27.04], [5.08, 0.97, 26.72], [4.07, 3.93, 46.92], [2.28, 3.92, 47.27], [1.58, 5.47, 46.42], [4.99, 5.48, 46.29], [4.27, 5.47, 44.4], [2.31, 5.47, 44.49], [1.62, 3.92, 43.52], [5.01, 3.92, 43.48], [4.29, 3.92, 41.66], [2.31, 3.92, 41.67], [1.6, 5.47, 40.69], [4.99, 5.47, 40.68], [4.29, 5.47, 38.85], [2.31, 5.47, 38.85], [1.6, 3.92, 37.87], [4.99, 3.92, 37.86], [4.29, 3.92, 36.03], [2.31, 3.92, 36.04], [1.6, 5.47, 35.06], [4.99, 5.47, 35.05], [4.29, 5.47, 33.21], [2.31, 5.47, 33.22], [1.6, 3.92, 32.24], [4.99, 3.92, 32.23], [4.27, 3.91, 30.44], [2.31, 3.91, 30.43], [1.57, 2.42, 29.41], [4.99, 2.37, 29.48], [4.19, 5.42, 27.73], [2.26, 5.33, 27.57], [1.38, 3.87, 26.03], [4.81, 3.96, 26.69]], "largest_force_eV_per_A": 0.017}, "notes_on_the_results": {"warnings": ["The slab of BeO carries a field, by which its levels are put 1.45 eV higher at the interface than in its middle. The values are less sure for that.", "Alone, the slab of BeO has states deep in its gap, as a face that isn't fully reconstructed does. Its bare levels, the dipole and the work may therefore be far from a real surface's, and so may the line-up where the crystals hardly bond."]}, "run_times": ["structure search with the learned potential PET-MAD and D3 (240 atoms): 750 s on 16 vCPUs (AMD EPYC).", "r²SCAN+rVV10 potentials and edges of a bulk crystal in our DFT code, 2 runs (4 atoms): 3 to 4 s each on 16 vCPUs (AMD EPYC).", "HSE06 band edges of a bulk crystal in our DFT code, 2 runs (4 atoms): 4 to 13 s each on 16 vCPUs (AMD EPYC, Intel Xeon).", "r²SCAN+rVV10 relaxation of a slab in our DFT code, 5 runs (96 to 240 atoms): 55 to 809 s each on 16 vCPUs (AMD EPYC, Intel Xeon).", "r²SCAN+rVV10 single point of a slab in our DFT code, 5 runs (96 to 240 atoms): 29 to 150 s each on 16 vCPUs (AMD EPYC, Intel Xeon)."]}